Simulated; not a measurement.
{"material": "amorphous Si₉₄Ti₆ oxynitride with 33% N", "family": "silicate, aluminate and oxynitride glasses", "design": {"Al": 0, "Mg": 0, "Sr": 0, "La": 0, "Y": 0, "Sc": 0, "Ta": 0, "Ti": 6, "nitrogen": 33}, "nominal_atomic_percent": {"Si": 34.6, "Ti": 2.21, "O": 42.34, "N": 20.85}, "method": "One small cell of this glass, which a learned potential quenched from the melt. r²SCAN in the DFT code relaxed the atoms without spin, in a cell whose volume the potential had set, and HSE06 was run on the result. A gap lies between a cell's highest filled and lowest empty levels at Γ, so tail and defect states count. The formation energy is from the elements' crystals and O₂ and N₂ molecules, with no correction. The quench is many orders of magnitude faster than any real melt's, and the glass has no hydrogen or pores, so a deposited film may be denser or lighter. This composition may crystallise, unmix or lose nitrogen when it is really melted.", "check_against_measurements": "None of these values has been checked against measurements.", "atoms_in_the_cell": {"N": 16, "O": 32, "Si": 26, "Ti": 2}, "shows_crystalline_order": false, "formation_energy_ev_per_atom": -2.186, "r2scan_gap_ev": 1.528, "hse06_gap_ev": 2.703, "relaxation": {"converged": true, "steps": 5, "energy_change_ev": -0.116, "largest_force_left_ev_per_angstrom": 0.036}, "structure_from_the_learned_potential": {"cubic_cell_side_angstrom": 9.934, "positions_angstrom": {"N": [[8.552, 1.445, 8.538], [1.407, 6.784, 2.29], [2.715, 1.955, 5.322], [3.842, 2.946, 0.377], [5.97, 6.58, 2.436], [9.629, 4.008, 8.367], [7.437, 0.114, 6.388], [0.026, 4.579, 2.174], [8.635, 2.664, 0.801], [3.679, 1.178, 8.153], [0.235, 0.955, 6.259], [4.654, 2.442, 3.111], [5.936, 6.347, 4.815], [1.233, 1.792, 9.701], [7.291, 4.069, 3.124], [9.254, 9.697, 0.654]], "O": [[6.013, 7.922, 7.414], [4.541, 3.91, 5.314], [2.518, 9.463, 6.373], [1.976, 9.337, 1.263], [0.201, 8.118, 6.462], [4.445, 0.412, 0.837], [0.89, 8.644, 3.657], [9.696, 6.874, 0.246], [7.585, 5.225, 0.777], [0.706, 1.983, 3.424], [0.521, 3.626, 5.054], [8.878, 5.692, 6.469], [5.999, 8.933, 4.089], [1.379, 5.973, 7.406], [6.945, 1.468, 4.187], [4.027, 8.483, 8.919], [0.844, 6.255, 4.832], [2.49, 3.979, 3.435], [4.218, 6.148, 7.342], [8.561, 6.662, 3.508], [7.321, 7.899, 0.707], [2.367, 3.562, 8.049], [6.782, 4.659, 7.341], [1.099, 9.328, 8.588], [5.447, 6.399, 9.627], [6.23, 0.094, 8.927], [1.62, 5.167, 9.91], [4.925, 0.6, 5.819], [8.234, 2.882, 6.309], [8.362, 8.408, 8.396], [3.675, 8.047, 3.191], [6.356, 1.899, 1.57]], "Si": [[8.57, 1.371, 6.824], [7.065, 5.828, 3.574], [4.539, 0.077, 9.177], [7.055, 9.096, 7.749], [5.218, 7.561, 3.634], [0.877, 3.671, 3.401], [2.827, 2.404, 9.132], [6.535, 6.484, 0.867], [2.137, 8.314, 2.549], [0.964, 0.101, 0.144], [8.355, 4.087, 1.691], [0.256, 7.082, 3.582], [8.374, 4.297, 7.144], [0.995, 9.439, 6.952], [9.633, 2.562, 9.321], [4.87, 7.209, 8.355], [8.762, 8.178, 0.032], [0.724, 5.838, 1.118], [3.577, 3.078, 4.291], [1.285, 4.714, 8.384], [6.375, 2.577, 3.158], [4.605, 1.97, 1.417], [6.318, 0.247, 5.083], [1.0, 2.001, 5.099], [3.463, 0.865, 6.434], [0.328, 6.52, 6.327]], "Ti": [[7.793, 1.042, 0.312], [5.383, 5.23, 6.25]]}}, "structure_relaxed_by_dft": {"cubic_cell_side_angstrom": 9.934, "positions_angstrom": {"N": [[8.542, 1.45, 8.531], [1.395, 6.779, 2.278], [2.697, 1.976, 5.352], [3.797, 2.977, 0.425], [5.973, 6.591, 2.424], [9.634, 3.996, 8.362], [7.429, 0.115, 6.383], [0.02, 4.547, 2.149], [8.631, 2.659, 0.8], [3.664, 1.18, 8.18], [0.233, 0.944, 6.269], [4.631, 2.439, 3.134], [5.925, 6.35, 4.812], [1.225, 1.803, 9.699], [7.283, 4.077, 3.131], [9.266, 9.7, 0.672]], "O": [[6.046, 7.896, 7.407], [4.539, 3.912, 5.337], [2.517, 9.464, 6.382], [1.988, 9.336, 1.257], [0.214, 8.106, 6.47], [4.488, 0.425, 0.841], [0.897, 8.631, 3.657], [9.692, 6.86, 0.227], [7.593, 5.23, 0.786], [0.766, 1.952, 3.404], [0.467, 3.576, 5.028], [8.898, 5.676, 6.444], [5.977, 8.94, 4.093], [1.396, 5.953, 7.401], [6.925, 1.484, 4.201], [4.058, 8.488, 8.916], [0.873, 6.26, 4.824], [2.477, 3.982, 3.458], [4.217, 6.167, 7.32], [8.565, 6.654, 3.508], [7.332, 7.897, 0.688], [2.381, 3.56, 8.044], [6.792, 4.677, 7.313], [1.089, 9.338, 8.601], [5.457, 6.386, 9.608], [6.239, 0.084, 8.916], [1.642, 5.162, 9.91], [4.906, 0.593, 5.832], [8.221, 2.873, 6.317], [8.379, 8.43, 8.398], [3.662, 8.061, 3.173], [6.355, 1.942, 1.579]], "Si": [[8.567, 1.362, 6.818], [7.057, 5.834, 3.57], [4.548, 0.086, 9.187], [7.066, 9.09, 7.744], [5.205, 7.567, 3.618], [0.879, 3.636, 3.389], [2.834, 2.424, 9.149], [6.541, 6.492, 0.85], [2.122, 8.31, 2.54], [0.957, 0.121, 0.158], [8.336, 4.083, 1.703], [0.264, 7.073, 3.577], [8.385, 4.293, 7.136], [1.001, 9.431, 6.965], [9.641, 2.553, 9.312], [4.886, 7.215, 8.345], [8.779, 8.184, 0.033], [0.724, 5.827, 1.107], [3.564, 3.092, 4.315], [1.299, 4.702, 8.391], [6.341, 2.588, 3.167], [4.591, 1.996, 1.427], [6.293, 0.258, 5.083], [0.987, 1.977, 5.09], [3.448, 0.878, 6.458], [0.349, 6.505, 6.322]], "Ti": [[7.786, 1.058, 0.301], [5.386, 5.241, 6.253]]}}, "run_times": ["a learned potential's quench at 7 K/ps in LAMMPS, 4 melts to a run, 4 runs (402 atoms): 3,891 to 4,001 s each on 4 vCPUs (AMD EPYC).", "a learned potential's quench of 6 small cells in LAMMPS (79 atoms): 205 s on 4 vCPUs (AMD EPYC).", "r²SCAN relaxation, 6 runs (76 to 84 atoms): 28 to 58 s each on 16 vCPUs (Intel Xeon).", "r²SCAN single point, 6 runs (76 to 84 atoms): 8 to 17 s each on 16 vCPUs (Intel Xeon).", "HSE06 single point, 6 runs (76 to 84 atoms): 18 to 40 s each on 16 vCPUs (Intel Xeon)."]}